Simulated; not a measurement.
{"series": "The size of Se on a site of C in crystals with a gap, at the charge 0", "what_changes": "the host", "about": "These values are gathered from the members' own records, and the series may have further members that aren't given here. A pair of members is compared in the methods that have both. The methods disagree on it if two put it in opposite orders, each by more than any stated margin, and it's otherwise too close to tell if one is within that margin. Signs are counted likewise. A percentage is null where the mean size is within the margin. Agreement between methods doesn't show that they're right.", "quantities": [{"quantity": "the relaxation volume, in Å³", "methods_and_checks": ["Plane-wave PAW DFT, from supercells' stresses, with each method on its own lattice. Against measurements, and as a share of their mean size, HSE06 missed the volumes of 12 dopants in Si, Ge, GaAs and diamond by 20% on average, the pressure shifts of 16 levels in Si, Ge, GaAs and InP by 19%, and the traceless dipoles of 6 defects in Si and diamond by 26%, with every clear sign right. Most of those levels' shifts are largely the band's own. No other host was checked, and so no oxide or nitride."], "members": [{"member": "4H-SiC", "HSE06": 14.6, "DD-r²SCAN": 14.8, "r²SCAN": 14.9}, {"member": "diamond", "HSE06": 12.8, "DD-r²SCAN": 13.0, "r²SCAN": 13.3}], "agreement": {"margin": 0.7, "all methods": {"on_each_member's_sign": {"agree": 2, "disagree": 0}, "on_each_pair's_order": {"agree": 1, "disagree": 0}}, "DD-r²SCAN against HSE06": {"on_each_member's_sign": {"agree": 2, "disagree": 0}, "on_each_pair's_order": {"agree": 1, "disagree": 0}, "mean_difference": 0.2, "mean_absolute_difference_as_percent_of_the_mean_size": 1.5, "mean_absolute_difference_in_changes_between_members_as_percent_of_their_mean_size": 0.0}, "r²SCAN against HSE06": {"on_each_member's_sign": {"agree": 2, "disagree": 0}, "on_each_pair's_order": {"agree": 1, "disagree": 0}, "mean_difference": 0.4, "mean_absolute_difference_as_percent_of_the_mean_size": 2.9, "mean_absolute_difference_in_changes_between_members_as_percent_of_their_mean_size": 11.1}}}]}